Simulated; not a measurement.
{"step": "CH2NH2* → CH2NH* + H*", "face": "W(110)", "method": "r²SCAN+rVV10 single points in two plane-wave PAW programs, our DFT code and VASP 6.6.1 (at 600 eV, mostly on its GW or hard potentials, with real-space projectors and from a rough start in RPBE), on a saddle and the minima on its two sides, as rev-vdW-DF2 made them from a learned potential's path. They share the slab of 64 atoms, the k-mesh and the smearing. Both values are without spin, so that they can be compared. rev-vdW-DF2 found no moment at the saddle, though r²SCAN may have a lower, magnetic state. The minima needn't be the lowest states of the reactants and products, and a star marks what is adsorbed. This tests the programs, and says nothing of the functional's own error.", "bonded": {"before": "C to 2 W; N to 1 W", "top": "C to 2 W; H to 1 W (×2); N to 2 W", "after": "C to 2 W; H to 1 W; N to 2 W; H to 3 W"}, "top_above_the_minimum_before_it_eV": {"our DFT code": 0.945, "VASP": 0.937, "difference": "0.008 eV, 0.9% of their mean size"}, "top_above_the_minimum_after_it_eV": {"our DFT code": 1.727, "VASP": 1.73, "difference": "0.003 eV, 0.2% of their mean size"}, "run_times": ["r²SCAN+rVV10 single point on a slab in our DFT code, with a search for lower electronic states, 3 runs (70 atoms): 157 to 224 s each on 16 vCPUs (AMD EPYC)."]}